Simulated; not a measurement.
{"reaction": "WH(O)Cl3 + SiH4 → WH2(O)Cl2 + SiH3Cl", "what": "Exchange of ligands in the gas: Cl on W changes places with H on the Si of SiH4.", "about": "One reaction of two uncharged molecules in the gas. The first is a precursor for atomic layer or chemical vapour deposition, a fragment of one or the product of its earlier exchanges, and the other a co-reactant, etchant, by-product or radical that it may meet. Such reactions run where doses overlap, and are only analogues of those on a surface. The reaction was listed by rule, so the same pair may react faster in another way, and its molecules may never have been made. Each is taken as a monomer, though some, such as BH3 and many of Al's, dimerise. Formulas show which atoms are joined, and no multiple bonds.", "method": {"program": "PySCF 2.15.1, in Gaussian basis sets with density fitting. Elements beyond Kr have scalar-relativistic core potentials, and lighter ones no relativity.", "search": "The learned potential OrbMol-v2 searched each molecule's shapes, conformers and spins. It sought the path from random guesses with the bonds half made, and by drawing the free molecules together, and followed each saddle down on both sides. Isomers of one complex are taken to interconvert freely.", "structures": "The lowest few forms of each molecule and the lowest path's saddles were relaxed in ωB97X-D3(BJ), in def2-TZVP with def2-SVP on C and H. So were that path's intermediates, and the reactants' complex and the deepest one where the potential binds them by over 34 kJ/mol, in one whole spin. That functional also gave the harmonic vibrations (by finite differences), the dipoles, the Mayer bond orders and the Hirshfeld charges, whose free atoms are spherical, spin-restricted Hartree–Fock ones. A structure that is marked as repeated is ωB97X-V's instead, as are its vibrations.", "energies": "Single points on those structures in def2-TZVPD, with no counterpoise correction. ωB97M-V is the main method, and each molecule has the spin that is lowest in it. Open shells are unrestricted, and so is a singlet saddle, pair's complex or molecule with a partly filled d shell, where ωB97X-D3(BJ) finds that lower. Those states were tested for stability only in that functional, from which the others start. The d⁰ molecules of Cr, Ru and Os were tested too, unless a doubt says otherwise, but are taken as open shells only where all four functionals prefer that by 8 kJ/mol or more, since exact exchange favours it. Other singlet molecules are restricted and untested. r²SCAN has no exact exchange, and usually puts barriers too low. Spin–orbit coupling is left out, but for the levels of free O, OH and halogen atoms, which are from separate first-order PBE0 runs in our DFT code.", "CCSD(T)": "On restricted Hartree–Fock orbitals with a frozen core, in def2-TZVPP, plus MP2's change on going to def2-QZVPP. It isn't extrapolated to a complete basis. Transition metals' outer s and p shells, and the d shells of Ga to Br and In to I, are correlated in these valence bases with no counterpoise correction, which overbinds their saddles and complexes (by up to 26 kJ/mol, or 39%, in a few tests in MP2).", "thermal_terms": "Ideal gases at 1 bar, of rigid rotors with unscaled harmonic vibrations, each in one conformer. The entropy of modes under about 100 cm⁻¹ is damped by Grimme's formula. All the methods share these terms.", "rates": "Transition-state theory from the free reactants over each saddle, with Eckart's tunnelling. That is in series with their meeting, as hard spheres 5 Å across, and with the products' parting, by detailed balance with such a meeting (or for a single product, with its falling apart at kT/h). They're forward rates, in the limit of high pressure, with any complex in a steady state. An error of 10 kJ/mol changes one eightfold at 300 °C. The shared entropies' error can be tenfold too, and isn't in the spread."}, "known_errors": ["Against measurements on small molecules, ωB97M-V missed three of our five marks. Its reaction enthalpies are off by 7 kJ/mol on average (8%) in 27 cases with no transition metal, which passed, and by 20 (24%) in 14 with one, which missed. Its 16 rates of abstraction are off threefold on average, which passed. Its 12 other rates are off twentyfold, and their changes between like cases by 106%, which missed. The worst are its only two of transition metals: Ti(NMe2)4 with NH3 is ten million times too slow, for no known reason, and Fe(CO)4 with H2, which changes spin, 20,000 times too fast. Its 20 activation energies are off by 7 kJ/mol (42%), which missed. In that order CCSD(T), which lacks that Ti case, is off by 6%, 16%, elevenfold, eightfold and 21%. Four more cases have no calculated rate. Nearly all the rates are of silanes and germanes, and none is of Mo, W, Ru, Rh or Ir, nor of an exchange between centres, a silylation, an addition to an oxo or a transfer of O.", "In 47 random cases with a rate, most of them small, a separate search from other random starts gave one over ten times higher in 1 (2%), by 300,000 times, and over ten times lower in 2.", "DFT refines only the potential's lowest saddle for a stage, unless that fails. "], "molecules": {"WH(O)Cl3": {"spin": "singlet", "reacting_bonds": ["W–Cl 2.27 Å, order 1.13"], "charges_e": ["W +0.64"], "dipole_D": 0.66, "symmetry_number": 1}, "SiH4": {"spin": "singlet", "reacting_bonds": ["Si–H 1.48 Å, order 0.96"], "charges_e": ["Si +0.29"], "dipole_D": 0.0, "symmetry_number": 12}, "WH2(O)Cl2": {"spin": "singlet", "reacting_bonds": ["W–H 1.68 Å, order 0.92"], "charges_e": ["W +0.60"], "dipole_D": 0.75, "symmetry_number": 1}, "SiH3Cl": {"spin": "singlet", "reacting_bonds": ["Si–Cl 2.05 Å, order 1.13"], "charges_e": ["Si +0.34"], "dipole_D": 1.34, "symmetry_number": 3}}, "reaction_enthalpy_at_298_K_kJ_mol": {"ωB97M-V": -22.7, "PW6B95-D3(BJ)": -11.0, "PBE0-D3(BJ)": -13.4, "r²SCAN-D4": -3.5, "CCSD(T)": -18.1, "range": "19.2 kJ/mol, 140% of their mean size", "signs": "agree"}, "of_which_zero_point_kJ_mol": 3.9, "reaction_entropy_at_298_K_J_mol_K": 18.1, "ωB97M-V_reaction_free_energy_at_1_bar_kJ_mol": {"100 °C": -29.5, "200 °C": -31.4, "300 °C": -33.2, "400 °C": -35.0}, "paths": [{"whole_spin": "singlet", "tries": 192, "path": "The lowest found. A lower one may exist.", "stages": [{"repeated": "So it was repeated in ωB97X-V, which gave any structure and vibrations here. ", "saddle_between": "the reactants' complex and the products' complex, by descents in DFT", "imaginary_mode_cm-1": "204i", "enthalpy_over_the_free_reactants_at_298_K_kJ_mol": {"ωB97M-V": 66.5, "PW6B95-D3(BJ)": 62.6, "PBE0-D3(BJ)": 62.3, "r²SCAN-D4": 71.0, "CCSD(T)": 65.5, "range": "8.7 kJ/mol, 13% of their mean size", "signs": "agree"}, "of_which_zero_point_kJ_mol": 8.0, "entropy_at_298_K_J_mol_K": -151.6, "parting": ["W–Cl 2.57 Å, order 0.53", "Si–H 1.70 Å, order 0.40"], "forming": ["W–H 1.79 Å, order 0.49", "Si–Cl 2.48 Å, order 0.51"], "other_bonds_between_the_two": ["W–Si 3.11 Å, order 0.22"], "charge_on_the_first_reactants_atoms_e": -0.06, "structure_Å": "W 0.00 0.00 0.00; Cl 0.92 2.10 -0.37; Cl -2.19 -0.31 -0.43; Cl 0.43 -0.42 -2.50; H 0.38 -1.64 -0.10; O 0.09 -0.06 1.67; Si 2.70 -0.16 -1.53; H 2.84 0.87 -2.57; H 3.65 0.24 -0.45; H 1.70 -0.49 -0.20; H 3.01 -1.55 -1.93"}]}], "rates": {"°C": [100, 200, 300, 400], "log10_rate_constant_cm3_per_molecule_and_s": {"ωB97M-V": [-23.7, -21.6, -20.2, -19.1], "PW6B95-D3(BJ)": [-23.1, -21.1, -19.8, -18.8], "PBE0-D3(BJ)": [-23.1, -21.1, -19.8, -18.8], "r²SCAN-D4": [-24.3, -22.1, -20.6, -19.5], "CCSD(T)": [-23.5, -21.4, -20.1, -19.1], "range": [1.2, 1.0, 0.8, 0.7]}, "ωB97M-V_log10_chance_per_collision": [-14.3, -12.2, -10.9, -9.9], "ωB97M-V_limited_at_300_°C_by": "a saddle", "ωB97M-V_tunnelling_factor_at_the_highest_saddle": [1.0, 1.0, 1.0, 1.0]}, "doubts": ["Some of these results are doubtful; see the notes after them."], "notes_on_the_results": {"doubts": ["On the potential the singlet saddle's descent towards the reactants stops in a strained form, about 40 kJ/mol over them. The way between the two wasn't sought, so the barrier may be higher."]}, "run_times": ["search over shapes, conformers and spins, with the learned potential OrbMol-v2, 4 runs (5 to 6 atoms): 12 to 24 s each on 4 vCPUs (AMD EPYC, Intel Xeon).", "ωB97X-D3(BJ) relaxations and vibrations, and single points in four functionals, in PySCF, 3 runs (6 atoms): 228 to 318 s each on 8 vCPUs (AMD EPYC, Intel Xeon).", "ωB97X-D3(BJ) relaxations and vibrations, and single points in four functionals, in PySCF, 2 runs (5 atoms): 24 to 37 s each on 4 vCPUs (AMD EPYC).", "search for a reaction's path, with the learned potential OrbMol-v2, 2 runs (11 atoms): 303 to 401 s each on 16 vCPUs (AMD EPYC).", "ωB97X-D3(BJ) saddle search and vibrations, and single points in four functionals, in PySCF (11 atoms): 2,395 s on 8 vCPUs (AMD EPYC).", "ωB97X-V saddle search and vibrations, and single points in four functionals, in PySCF (11 atoms): 2,369 s on 32 vCPUs (AMD EPYC).", "CCSD(T) in a triple-zeta basis, and MP2 in that and a quadruple-zeta one, in PySCF (11 atoms): 1,266 s on 16 vCPUs (AMD EPYC).", "CCSD(T) in a triple-zeta basis, and MP2 in that and a quadruple-zeta one, in PySCF, 2 runs (6 atoms): 121 to 477 s each on 8 vCPUs (AMD EPYC).", "CCSD(T) in a triple-zeta basis, and MP2 in that and a quadruple-zeta one, in PySCF, 2 runs (5 atoms): 24 to 38 s each on 4 vCPUs (AMD EPYC).", "search for forms with the ligands in other places, with the learned potential OrbMol-v2 (6 atoms): 34 s on 4 vCPUs (Intel Xeon)."]}